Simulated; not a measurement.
{"reaction": "Ir(C2H4)Cp + N2H4 → Ir(C2H4)(NH2)2Cp", "what": "Oxidative addition in the gas: the metal inserts into the N–NH2 bond of N2H4.", "abbreviations": {"Cp": "cyclopentadienyl, C5H5"}, "about": "One reaction of two uncharged molecules in the gas. The first is a precursor for atomic layer or chemical vapour deposition, a fragment of one or the product of its earlier exchanges, and the other a co-reactant, etchant, by-product or radical that it may meet. Such reactions run where doses overlap, and are only analogues of those on a surface. The reaction was listed by rule, so the same pair may react faster in another way, and its molecules may never have been made. Each is taken as a monomer, though some, such as BH3 and many of Al's, dimerise. Formulas show which atoms are joined, and no multiple bonds.", "method": {"program": "PySCF 2.15.1, in Gaussian basis sets with density fitting. Elements beyond Kr have scalar-relativistic core potentials, and lighter ones no relativity.", "search": "The learned potential OrbMol-v2 searched each molecule's shapes, conformers and spins. It sought the path from random guesses with the bonds half made, and by drawing the free molecules together, and followed each saddle down on both sides. Isomers of one complex are taken to interconvert freely.", "structures": "The lowest few forms of each molecule and the lowest path's saddles were relaxed in ωB97X-D3(BJ), in def2-TZVP with def2-SVP on C and H. So were that path's intermediates, and the reactants' complex and the deepest one where the potential binds them by over 34 kJ/mol, in one whole spin. That functional also gave the harmonic vibrations (by finite differences), the dipoles, the Mayer bond orders and the Hirshfeld charges, whose free atoms are spherical, spin-restricted Hartree–Fock ones.", "energies": "Single points on those structures in def2-TZVPD, with no counterpoise correction. ωB97M-V is the main method, and each molecule has the spin that is lowest in it. Open shells are unrestricted, and so is a singlet saddle, pair's complex or molecule with a partly filled d shell, where ωB97X-D3(BJ) finds that lower. Those states were tested for stability only in that functional, from which the others start. The d⁰ molecules of Cr, Ru and Os were tested too, unless a doubt says otherwise, but are taken as open shells only where all four functionals prefer that by 8 kJ/mol or more, since exact exchange favours it. Other singlet molecules are restricted and untested. r²SCAN has no exact exchange, and usually puts barriers too low. Spin–orbit coupling is left out, but for the levels of free O, OH and halogen atoms, which are from separate first-order PBE0 runs in our DFT code.", "thermal_terms": "Ideal gases at 1 bar, of rigid rotors with unscaled harmonic vibrations, each in one conformer. The entropy of modes under about 100 cm⁻¹ is damped by Grimme's formula. All the methods share these terms."}, "known_errors": ["Against measurements on small molecules, ωB97M-V missed three of our five marks. Its reaction enthalpies are off by 7 kJ/mol on average (8%) in 27 cases with no transition metal, which passed, and by 20 (24%) in 14 with one, which missed. Its 16 rates of abstraction are off threefold on average, which passed. Its 12 other rates are off twentyfold, and their changes between like cases by 106%, which missed. The worst are its only two of transition metals: Ti(NMe2)4 with NH3 is ten million times too slow, for no known reason, and Fe(CO)4 with H2, which changes spin, 20,000 times too fast. Its 20 activation energies are off by 7 kJ/mol (42%), which missed. In that order CCSD(T), which lacks that Ti case, is off by 6%, 16%, elevenfold, eightfold and 21%. Four more cases have no calculated rate. Nearly all the rates are of silanes and germanes, and none is of Mo, W, Ru, Rh or Ir, nor of an exchange between centres, a silylation, an addition to an oxo or a transfer of O.", "In 47 random cases with a rate, most of them small, a separate search from other random starts gave one over ten times higher in 1 (2%), by 300,000 times, and over ten times lower in 2.", "DFT refines only the potential's lowest saddle for a stage, unless that fails. "], "molecules": {"Ir(C2H4)Cp": {"spin": "singlet", "charges_e": ["Ir +0.16"], "dipole_D": 1.53, "symmetry_number": 1}, "N2H4": {"spin": "singlet", "reacting_bonds": ["N–N 1.42 Å, order 1.08"], "charges_e": ["N -0.23"], "dipole_D": 2.04, "symmetry_number": 2}, "Ir(C2H4)(NH2)2Cp": {"spin": "singlet", "reacting_bonds": ["Ir–N 2.05 Å, order 0.90", "Ir–N 2.06 Å, order 0.87"], "charges_e": ["Ir +0.31"], "dipole_D": 3.7, "symmetry_number": 1}}, "the_parted_bond_in_the_product": "N–N 2.61 Å, order 0.00", "reaction_enthalpy_at_298_K_kJ_mol": {"ωB97M-V": -159.8, "PW6B95-D3(BJ)": -152.1, "PBE0-D3(BJ)": -155.1, "r²SCAN-D4": -183.5, "range": "31.4 kJ/mol, 19% of their mean size", "signs": "agree"}, "of_which_zero_point_kJ_mol": 6.5, "reaction_entropy_at_298_K_J_mol_K": -177.9, "ωB97M-V_reaction_free_energy_at_1_bar_kJ_mol": {"100 °C": -93.5, "200 °C": -76.2, "300 °C": -59.3, "400 °C": -42.7}, "paths": [{"whole_spin": "singlet", "tries": 208, "path": "The lowest found, which DFT didn't confirm whole, so it has no rate. A lower one may exist.", "stages": [{"no_saddle_in_DFT": "The potential has one between the reactants' complex and the product. DFT converged one from it, but its descents didn't reach those minima.", "electronic_energy_of_the_potentials_saddle_over_the_free_reactants_kJ_mol": {"ωB97M-V": 56.6, "PW6B95-D3(BJ)": 48.5, "PBE0-D3(BJ)": 47.9, "r²SCAN-D4": 16.0, "range": "40.6 kJ/mol, 96% of their mean size", "signs": "agree"}}], "lowest_complexes_found": [{"what": "the reactants' complex", "enthalpy_over_the_free_reactants_at_298_K_kJ_mol": {"ωB97M-V": -140.8, "PW6B95-D3(BJ)": -128.4, "PBE0-D3(BJ)": -136.8, "r²SCAN-D4": -136.4, "range": "12.4 kJ/mol, 9% of their mean size", "signs": "agree"}, "entropy_at_298_K_J_mol_K": -172.5, "parting": ["N–N 1.44 Å, order 1.06"], "forming": ["Ir–N 3.01 Å, order 0.00", "Ir–N 2.12 Å, order 0.52"], "charge_on_the_first_reactants_atoms_e": -0.24}]}], "run_times": ["search over shapes, conformers and spins, with the learned potential OrbMol-v2, 3 runs (6 to 23 atoms): 16 to 223 s each on 4 vCPUs (AMD EPYC).", "ωB97X-D3(BJ) relaxations and vibrations, and single points in four functionals, in PySCF, 2 runs (17 to 23 atoms): 1,036 to 2,239 s each on 8 vCPUs (AMD EPYC).", "ωB97X-D3(BJ) relaxations and vibrations, and single points in four functionals, in PySCF (6 atoms): 35 s on 4 vCPUs (AMD EPYC).", "search for a reaction's path, with the learned potential OrbMol-v2, 2 runs (23 atoms): 1,211 to 1,233 s each on 16 vCPUs (AMD EPYC).", "ωB97X-D3(BJ) saddle search and vibrations, and single points in four functionals, in PySCF (23 atoms): 22,493 s on 8 vCPUs (AMD EPYC).", "ωB97X-D3(BJ) relaxation of a complex, its vibrations, and single points in four functionals, in PySCF (23 atoms): 1,998 s on 8 vCPUs (AMD EPYC)."]}